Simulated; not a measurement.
{"formula": "AcSAt", "space_group": "R-3m", "property": "relaxed structure and formation energy", "method": {"name": "r²SCAN+rVV10", "program": "our DFT code", "known_error": "On layered crystals in our tests, it missed measured formation enthalpies by 0.08 eV per atom and volumes by 1.9% on average."}, "notes": ["A learned potential took the relaxation's first steps, and DFT finished it. No distortion of lower symmetry was looked for, except any that an order of spins or orbitals brings, so the crystal may be unstable against one.", "The values with spin–orbit coupling rest on a further run, with no atom moved. All the others leave it out. In our tests on six compounds, our DFT code and VASP differed by 0.01 eV per atom on average in the coupling's effect on the formation energy.", "The hull is built from a list of measured and predicted phases of these elements, in the same method. Most of those were relaxed by a learned potential and then loosely by DFT, which in a few left the potential's cell as it was.", "Nearly all the compounds of At from which the hull is built are copies of like elements' compounds, so a missing competing phase is likelier than usual.", "Spin–orbit coupling, left out unless a result names it, is strong in At. In our r²SCAN tests it raised four astatides' formation energies by 0.2 eV per At atom, lowered KAtF₄'s by as much, and narrowed the astatides' gaps by up to 0.9 eV.", "The gap in r²SCAN+rVV10 is typically 20 to 30% too narrow, by our tests.", "With spin–orbit coupling a gap in r²SCAN+rVV10 is usually too narrow, so it needn't be nearer the real one than the gap without."], "structure": {"cell": {"a": 4.896, "c": 34.127}, "sites": [["Ac", "6c", 0, 0, 0.1116], ["S", "6c", 0, 0, 0.1988], ["At", "6c", 0, 0, 0.3815]], "relaxed_in": "r²SCAN+rVV10", "before_relaxation": {"source": "a guess, made by putting other elements into another crystal's structure, with its cell estimated from like compounds, by learned potentials and a fit to DFT's volumes", "space_group": "R-3m", "cell": {"a": 4.902, "c": 35.655}, "sites": [["Ac", "6c", 0, 0, 0.1132], ["S", "6c", 0, 0, 0.1982], ["At", "6c", 0, 0, 0.3828]]}}, "values": {"formation_energy_eV_per_atom": -2.132, "energy_above_hull_meV_per_atom": 19, "band_gap_eV": 3.05, "gap_is_direct": false, "least_direct_gap_eV": 3.51, "density_g_per_cm3": 6.6, "volume_Å3_per_atom": 39.36, "magnetic_order": "none", "formation_energy_with_spin_orbit_eV_per_atom": -2.06, "band_gap_with_spin_orbit_eV": 2.6, "least_direct_gap_with_spin_orbit_eV": 3.05, "dimensions_of_bonding": 2, "is_polar": false, "nearest_neighbours_Å": {"Ac–S": 2.93, "Ac–At": 3.56}, "neighbours": {"Ac": "4 S (3 at 2.93 and 1 at 2.98 Å) and 3 At at 3.56 Å", "S": "4 Ac (3 at 2.93 and 1 at 2.98 Å)", "At": "3 Ac at 3.56 Å"}, "lowest_mixture_of_other_formulas": [{"formula": "Ac2S3", "space_group": "Pnma", "share_of_atoms": 0.556, "formation_energy_eV_per_atom": -2.557, "structure_is_by_analogy": true}, {"formula": "AcAt3", "space_group": "Cmcm", "share_of_atoms": 0.444, "formation_energy_eV_per_atom": -1.55, "structure_is_by_analogy": true}], "energy_above_that_mixture_meV_per_atom": -23}, "notes_on_the_results": {"notes": ["Through its 4 S, Ac shares edges with 3 Ac, and corners with 6 Ac (Ac–S–Ac 113°). That count leaves out At.", "The strongest bonds, judged by their lengths, form layers, and the shortest contact between those is At–At at 4.34 Å.", "The formation energy is relative to fcc Ac, orthorhombic S₈ and solid At₂ (a calculated form, as the solid has never been made).", "The crystal lies 19 meV per atom above another structure of this formula, one built by analogy with a form of LaSI, in space group P4/nmm. That structure has a formation energy of −2.151 eV per atom and 34.4 Å³ per atom, and is listed with 24 atoms in its primitive cell. On its own mesh of k-points, that structure's gap is 3.1 eV in r²SCAN+rVV10.", "The relaxed crystal is itself among the listed phases, one built by analogy with a form of SmSI.", "Astatine and actinium have no stable isotopes, so this crystal is radioactive.", "No moments survive from a start with parallel spins.", "The band gap is indirect, from Γ to a point near k = (0.33, 0.33, 0). The least direct gap lies at Γ. Here k is in the reciprocal axes of the conventional cell."]}, "run_times": {"relaxation_and_ground_state": ["The learned potential PET-MAD, first guess at the structure, which DFT may not use (6 atoms): 14 s on 4 vCPUs (AMD EPYC).", "Our DFT code, r²SCAN+rVV10 single point, 2 runs (6 atoms): 17 s (32 k-points) and 36 s (49 k-points, spin-polarised) on 4 vCPUs (AMD EPYC).", "Our DFT code, r²SCAN+rVV10 relaxation, 2 runs (6 atoms, 49 k-points): 72 s (2 steps) and 12 min (24 steps) on 4 vCPUs (Intel Xeon).", "Our DFT code, r²SCAN+rVV10 relaxation (6 atoms, 200 k-points, 3 steps): 19 s on 16 vCPUs (AMD EPYC).", "Our DFT code, r²SCAN+rVV10 single point with band energies, 2 runs (6 atoms, 49 k-points): 17 s (bands at 15 k-points) and 25 s (bands at 57 k-points) on 4 vCPUs.", "Our DFT code, r²SCAN+rVV10+SOC single point with band energies (6 atoms, 32 k-points, bands at 11 k-points): 85 s on 4 vCPUs (AMD EPYC).", "Our DFT code, r²SCAN+rVV10+SOC single point with band energies (6 atoms, 32 k-points, with a search for the band edges over many further k-points): 92 s on 16 vCPUs (AMD EPYC).", "Together these used 95 vCPU-minutes."]}}